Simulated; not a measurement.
{"formula": "Fr2HF", "space_group": "I4_1/amd", "property": "orbital make-up of the electronic states", "method": {"name": "r²SCAN+rVV10, with Löwdin's projections of the states", "program": "our DFT code", "known_error": "In our tests on 61 crystals, our DFT code and VASP agreed within 0.05 eV on a centre and 1 point on a share nine times in ten, but another choice of orbitals often changes a share by 10 to 60% of itself, and typically moves a centre by 0.1 eV, or by 0.3 for an early metal's d and 0.7 for a metal's p."}, "notes": ["Our DFT code projects the states on free atoms' orbitals, made orthogonal by Löwdin's method, and our own script averages over energy, so counts and shares are approximate.", "A shell's centre is the mean energy of the middle 80% of its filled states, over all its element's atoms, and its marks are the means around their 10% and 90% points. Its count includes its share of the bonds, so a formally empty shell has one too.", "What a shell has below the lowest energy that is counted, as in the 2s bands of N, O and F, is left out, so its count can be short.", "Energies are from the valence-band top, and states are counted down to −12 eV. A shell may have gaps between its marks, so its centre is a mean and needn't be a level. Weight in a distant band can pull a mark far out, and the centre too.", "The shares of the highest filled and the lowest empty state are means over any states that are degenerate with them. Those within 0.3 eV can differ, since a flatter band nearby can outweigh that state.", "The values leave out spin–orbit coupling.", "The remaining notes are on the crystal's structure and ground state.", "Nearly all the compounds of Fr from which the hull is built are copies of like elements' compounds, so a missing competing phase is likelier than usual.", "The gap in r²SCAN+rVV10 is typically 20 to 30% too narrow, by our tests."], "caution": "Some of these results are doubtful; see the notes after them.", "structure": {"origin_choice": 2, "cell": {"a": 6.214, "c": 12.467}, "sites": [["Fr", "8e", 0, 0.25, 0.1325], ["H", "4a", 0, 0.75, 0.125], ["F", "4b", 0, 0.25, 0.375]], "relaxed_in": "r²SCAN+rVV10", "starting_structure": "a guess, made by putting other elements into another crystal's structure, with its cell estimated from like compounds, by learned potentials and a fit to DFT's volumes"}, "values": {"filled_shells": {"H 1s": {"electrons_per_atom": 1.6, "centre_eV": -0.67, "lower_mark_eV": -2.3, "upper_mark_eV": -0.2}, "F 2p": {"electrons_per_atom": 5.8, "centre_eV": -3.42, "lower_mark_eV": -4.3, "upper_mark_eV": -3.2}}, "shares_within_0.3_eV_of_the_valence_band_top_percent": {"H 1s": 83, "the rest": 17}, "shares_within_0.3_eV_of_the_conduction_band_bottom_percent": {"F 2p": 3, "H 1s": 1, "the rest": 96}, "shares_of_the_highest_filled_state_percent": {"H 1s": 84, "F 2p": 1, "the rest": 15}, "shares_of_the_lowest_empty_state_percent": {"F 2p": 4, "the rest": 96}}, "ground_state": {"method": "r²SCAN+rVV10", "program": "our DFT code", "energy_above_hull_meV_per_atom": 3, "magnetic_order": "none"}, "notes_on_the_results": {"notes": ["The rest of the states lies in shells that aren't named, such as most elements' outer s, or in no orbital, as between the atoms. At the conduction-band bottom it is so large that the named shells are a poor description. Most metals' empty p shells aren't projected on, so their neighbours' counts and shares take in part of that weight."]}, "run_times": {"this_property": ["Our DFT code, r²SCAN+rVV10 single point with density of states (8 atoms, 5×5×5 k-mesh, 10×10×10 k-mesh for the density of states): 26 s on 16 vCPUs (Intel Xeon)."]}}